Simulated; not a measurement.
{"capacitor": "A film of polar (Pca2₁) HfO₂ (001), 8 cation planes thick, at the polar bulk's lattice, between Si-ended WSi₂(001) electrodes, polarised upwards, with one O moved from the film's outermost layer into the electrode at the top face", "model": "It's a periodic stack at 0 K, which starts as one domain with abrupt, coherent interfaces, though the search may move their outermost anions. One slab of the electrode joins the film's top to the next image's bottom, which shorts the capacitor. The cell's area is 52.3 Å², each plane has 4 of the film's cations, and the electrodes are strained onto it. Unless a change is named, the film starts stoichiometric, with each face ending in half of a plane of O, one for each outermost cation. Polarisation is counted from the cubic fluorite's, with every O kept between its two planes of cations.", "method": "Plane-wave PAW DFT in VASP 6.6.1 at 520 eV, with 4 irreducible k-points, Gaussian smearing of 0.15 eV and no spin. For each face the learned potential PET-MAD proposed structures, from a basin-hopping search of the registry and the outermost atoms' places, at one orientation of the electrode. Where it found several low ones, they were ranked by three DFT steps each, in a film of 6 cation planes whose middle was held as in the bulk. The whole stack's atoms and its third cell vector were then relaxed in r²SCAN+rVV10, with PET-MAD proposing the steps. Every other method is a single point on that structure. In that relaxed stack PET-MAD tried 12 anions to take and 24 places for the atom. After three DFT steps its best starts had 0.46 eV, 0.18 eV and 0.00 eV over the one that was relaxed in r²SCAN+rVV10, as a neutral cell. The defect repeats every 52 Å² (1.9×10¹⁴ cm⁻²), with its nearest image 7.2 Å away. A defect can trade electrons with the electrodes, and a charged one is then a sheet of charge, which can cost more than a dilute one would. No atom enters or leaves the cell. Where atoms took each other's sites, the defect is given where it ended. The emptied site is carried with the cation planes beside it. The bands' shifts are those of the electrostatic potential at the cations. A barrier is the distance from the Fermi level to the film's band edge, extrapolated to its outermost cations along the straight line of the electrostatic potential at its middle's atoms, whose slope is the field. In a polar (001) fluorite that line is fitted with a tail from each face, which falls to 31% a plane, so its field is the one that the middle would have without the faces' distortions. r²SCAN+rVV10's edges are those of a crystal that repeats the film's middle, on a Γ-centred mesh and without spin–orbit coupling. A layer's offset is null where it lacks a fifth or more of the bulk's anions. The outermost layer has the O on both sides of the outermost cations.", "known_errors": "Against measurements of which electrode takes more oxygen from Hf₀.₅Zr₀.₅O₂, three of four pairs are in the right order, which just misses our mark. TiN rightly comes before RuO₂, Mo and Pt, but W wrongly comes after Pt, by 0.3 eV (9%). Faces of nearly the same energy can have very different barriers, and the search can miss a lower one. Between HfO₂, Hf₀.₅Zr₀.₅O₂ and ZrO₂ on one electrode, beyond the usual shift between those films, 30% of the barriers differed by over 0.25 eV (14% of their mean), and the worst by 2.5 eV, which can reverse the change on switching. So such a difference may come from the face that was found, and not from the film or electrode.", "numerical_checks": "The relaxation took 6 DFT points, and left a largest force of 0.026 eV/Å. A single point with spin ended with no moment over 0.05 µB.", "the_film's_bulk": {"lattice": "stress-free", "atoms_in_its_cell": 12, "that_cell's_r²SCAN+rVV10_edges_A": [5.221, 5.012, 5.035], "angles_deg": [90.0, 90.0, 90.0], "gaps_eV": {"r²SCAN+rVV10": 4.95, "PBEsol": 4.36, "LDA": 4.28, "RPBE": 4.54, "TASK": 5.82, "HSE06": 6.12}, "the_polar_phase's_r²SCAN+rVV10_polarisation_across_the_film_uC_per_cm2": 54.8, "its_PBEsol_optical_permittivity": 5.0}, "the_electrodes": {"crystal": "tetragonal WSi₂", "face": "Si-ended WSi₂(001)", "r²SCAN+rVV10_bulk_a_b_c_A": [3.205, 3.205, 7.793], "principal_strains_to_fit_the_film_percent": [3.0, -1.1], "atomic_planes": 9, "atoms_in_its_first_plane": {"Si": 5}}, "energy_to_make_it_eV": {"r²SCAN+rVV10": 4.76, "PBEsol": 4.18, "LDA": 4.02, "RPBE": 4.51, "the_methods_agree_in_sign": "yes", "PBEsol_on_a_finer_k-mesh": 4.17}, "without_the_defect": {"outcome": "It stays polar, with 114% of the bulk's polarisation across its middle.", "r²SCAN+rVV10_barriers_at_the_bottom_and_top_eV": {"for_electrons": [1.8, 2.76], "for_holes": [3.23, 2.26]}, "r²SCAN+rVV10_upward_field_MV_per_cm": 5.5}, "r²SCAN+rVV10_surroundings": {"the_emptied_site": {"height_above_the_bottom_cation_plane_A": 17.58, "its_nearest_atoms_before_A": "Hf 1.97; Hf 2.05; O 2.49; O 2.55; Hf 2.60; O 2.65; Hf 2.74; O 2.83", "and_after_A": "O 1.86; Hf 1.88; Hf 2.14; O 2.35; O 2.67; Hf 2.69; Hf 2.75; Si 2.76"}, "the_moved_or_added_atom": {"height_above_the_bottom_cation_plane_A": 21.77, "its_nearest_atoms_A": "Si 1.79; Si 1.82; W 2.14; W 2.16; Si 2.47; Si 2.57; Si 2.59; Si 2.65", "Bader_charge_e": -1.6, "depth_past_the_electrode's_first_plane_of_metal_A": 2.13}, "electrons_that_the_electrode's_own_atoms_gain_at_the_bottom_and_top_by_Bader": [0.13, -1.15], "cation_planes_from_the_bottom": {"height_A": [0.0, 2.5, 5.02, 7.54, 10.05, 12.56, 15.06, 17.48], "cations'_offset_above_their_layer's_anions_A": [null, 0.29, 0.29, 0.3, 0.3, 0.31, 0.31, null], "that_offset_in_the_bulk_A": [0.29, 0.29, 0.29, 0.29, 0.29, 0.29, 0.29, 0.29], "states_at_the_Fermi_level_per_eV_and_cation": [0.071, 0.0027, 0.00018, 1.7e-05, 2.6e-05, 0.00035, 0.0049, 0.068], "cations'_mean_Bader_charge_e": [2.53, 2.66, 2.66, 2.66, 2.66, 2.66, 2.65, 2.26], "that_offset_without_the_defect_A": [null, 0.31, 0.32, 0.32, 0.33, 0.34, 0.35, null], "the_defect's_shift_of_the_bands_against_the_Fermi_level_eV": [-0.14, -0.27, -0.38, -0.5, -0.59, -0.69, -0.72, -0.44]}}, "r²SCAN+rVV10_structure": {"formula": "O64Hf32Si30W15", "cell_A": [[5.221, 5.012, 0.0], [-5.221, 5.012, 0.0], [0.915, -2.556, 32.81]], "only_these_atoms_are_printed": "those within 4.5 Å of the defect", "the_emptied_site_x_y_z_A": [1.95, 1.9, 17.58], "atoms_x_y_z_A": "O -3.31 6.67 13.11; O 1.23 3.93 13.84; Hf 2.37 2.56 14.94; Hf -0.22 4.85 15.13; Hf -0.22 9.77 15.14; O -2.10 5.67 15.16; O 0.64 6.61 15.44; O 3.27 5.71 15.69; O 0.95 1.34 16.12; O -1.36 8.29 16.32; O 1.22 3.78 16.37; O -1.46 3.39 16.40; O 1.25 8.77 16.42; Hf -2.70 5.17 17.15; O -0.72 5.57 17.30; Hf 0.13 7.32 17.51; Hf -0.10 2.50 17.61; Hf 2.72 4.48 17.65; O 4.66 5.42 17.95; O 1.94 6.37 18.00; Si -2.44 4.21 19.56; Si -1.55 7.61 19.61; Si -0.27 0.36 19.64; Si 2.09 6.64 19.69; Si 1.00 3.62 19.70; W -0.94 2.44 20.73; W 0.60 8.45 20.84; W -3.32 6.40 21.00; W 2.91 4.55 21.03; W -0.20 5.52 21.10; O -2.75 2.90 21.77; Si -0.22 0.48 22.27; Si 0.85 3.50 22.27; Si -1.33 7.47 22.27; Si -2.23 4.55 22.32; Si 1.77 6.39 22.40; Si -3.36 6.48 23.60; Si -0.22 5.46 23.63; Si 2.95 4.48 23.63; Si 0.71 8.50 23.66; Si -1.11 2.45 23.69; W -2.31 4.46 24.87; W 1.87 6.50 24.89"}, "run_times": ["r²SCAN+rVV10 relaxation of the film's bulk crystal in VASP (12 atoms): 678 s on 32 vCPUs (AMD EPYC).", "r²SCAN+rVV10, PBEsol, LDA, RPBE, TASK band edges of the film's bulk crystal in VASP (12 atoms): 100 s on 32 vCPUs (AMD EPYC).", "HSE06 band edges of the film's bulk crystal in VASP (12 atoms): 1,671 s on 32 vCPUs (AMD EPYC).", "r²SCAN+rVV10 Berry phases and PBEsol optical permittivity of the film's bulk crystal in VASP (12 atoms): 1,045 s on 32 vCPUs (AMD EPYC).", "r²SCAN+rVV10 relaxation of an electrode's bulk crystal in VASP (6 atoms): 1,018 s on 16 vCPUs (AMD EPYC).", "search for an interface's structure with the learned potential PET-MAD, 2 runs (93 atoms): 399 to 646 s each on 32 vCPUs (AMD EPYC, Intel Xeon).", "first relaxation of a capacitor with the learned potential PET-MAD, 8 runs (117 to 141 atoms): 17 to 81 s each on 8 vCPUs (AMD EPYC).", "r²SCAN+rVV10 relaxation of a capacitor in VASP, with steps from PET-MAD, 12 runs (117 to 141 atoms): 1,084 to 3,482 s each on 32 vCPUs (AMD EPYC, Intel Xeon).", "search for a defect's site with the learned potential PET-MAD (141 atoms): 241 s on 32 vCPUs (Intel Xeon).", "r²SCAN+rVV10 single point of a capacitor in VASP, with Bader charges by critic2, 2 runs (141 atoms): 1,068 to 1,320 s each on 32 vCPUs (AMD EPYC, Intel Xeon).", "PBEsol, LDA, RPBE single points of a capacitor in VASP, 2 runs (141 atoms): 1,189 to 1,459 s each on 32 vCPUs (AMD EPYC, Intel Xeon).", "PBEsol single point of a capacitor in VASP, 2 runs (141 atoms): 900 to 1,009 s each on 32 vCPUs (AMD EPYC).", "r²SCAN+rVV10 single point of a capacitor with spin in VASP, 2 runs (141 atoms): 1,981 to 2,150 s each on 32 vCPUs (AMD EPYC).", "TASK single point of a capacitor in VASP (141 atoms): 773 s on 32 vCPUs (AMD EPYC).", "r²SCAN+rVV10 band edges and Berry phase of a crystal that repeats the film's middle in VASP (12 atoms): 81 s on 32 vCPUs (AMD EPYC)."]}